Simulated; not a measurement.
{"film": "amorphous In–Ga–Zn oxide (In:Ga:Zn = 2:1:2)", "defect": "an added H₂ molecule", "series": "H₂ molecules in amorphous In–Ga–Zn oxide (In:Ga:Zn = 2:1:2), from site to site", "method": "Plane-wave PAW DFT in our DFT code, at the one k-point (¼, ¼, ¼) and at the film's own fixed lattice. r²SCAN found the structures, with the middle of a smooth cutoff at 330 eV in the searches and then at 540 eV. HSE06, DD-PBE0 and HISS are single points at those structures, at 510 eV. DD-PBE0 has 1/ε∞ = 0.265 of exact exchange, by the film's calculated ε∞, and HISS is a double range-separated hybrid. An even number of electrons was relaxed without spin, and then tested for a lower magnetic state in r²SCAN, but in the hybrids only at saddles with a narrow gap. \"HSE06, relaxed\" is no single point, but has each structure converged again in HSE06. At each charge DFT relaxed starting structures about the site, and for a full shell that stayed there a learned potential proposed more. The lowest form at the site was taken, which needn't be the lowest in the cell. Where hops were searched, it then settled, step by step, into any lower minimum that it reaches with its electrons kept, either over less than 0.2 eV or, if that minimum is no hop away, by a way no higher than its lowest hop. Values are for the settled form unless they say otherwise. Only intact H₂ was searched, and a split pair may lie lower. Its turning is treated as a harmonic vibration, which is crude in a wide void. A hop moves an O or H by over 1.5 Å to another site, or changes what an H is bonded to. It keeps any trapped electrons at every minimum and saddle on its way, and in r²SCAN has a barrier back of at least 0.15 eV. Its barrier is r²SCAN's highest saddle over the start, with no zero-point energy or correction for images. Where it has several, those within 0.1 eV of that one were tested too, and some lower ones, as where its prefactor is large. Its rate adds the waiting time over any of them that lengthens the wait by a quarter or more in some method. An untested one may still be the slowest. A rate is along that one way, and counts no time in any minimum but the start. A hop's end may fall further. A single hop may be undone, so these aren't the activation energies of diffusion. Climbing-image nudged elastic bands (NEBs) ran towards the likeliest neighbouring minima. A saddle was sought at each hump, and any that converged was relaxed down both sides, until saddles, or NEBs with no hump, joined the two ends, or a few rounds had run. The lowest hops found are given, with each sort of end in turn. Rates are from harmonic transition-state theory with quantum modes and no thermal expansion, times Skodje and Truhlar's tunnelling factor for a parabolic barrier. A prefactor is one saddle's rate divided by exp(−barrier/kT), so it includes the zero-point energy, which the barrier leaves out. Every method's rate has r²SCAN's prefactor, in which any other mode within 15 cm⁻¹ of zero counts as 15. The modes are the whole cell's, at the lower cutoff. Structures and charges are r²SCAN's. In, Ga and Zn count as bonded to O within 2.65, 2.35 and 2.5 Å, and to H within 2.45, 2.2 and 2.25. A bond to O is broken or made if it passes that by 0.15 Å on both sides. Coordinates are in Å from the O, the vacant site, the H or the middle of two H.", "film's_making": "The film is modelled by 7 cubic, periodic and stoichiometric cells of 161 atoms, with no surface and no hydrogen of their own. A learned potential cooled each from a melt, at 10 K/ps from 1,900 to 700 K, at no pressure. 1 more of this film's cells was dropped for beginning to crystallise. r²SCAN relaxed the cells to zero pressure, though a cube keeps a shear stress of about 1 GPa, and aged them: it put a vacancy (neutral, and +2) or a proton at each O, or a hydride beside each metal atom, relaxed, undid that and relaxed again, and kept any form that was over 0.04 eV lower with no O–O or metal–metal bond. A wider search can still find lower ones. A sputtered or ALD film isn't made so, and its structure may differ.", "known_errors": "At 34 sites r²SCAN's search was repeated with twice the effort and another seed. Of their 50 lowest barriers, 37 stayed within 0.05 eV. The rest moved by a median of 24%, and three several-fold, mostly as the defect began in another form. At the full cutoff and with opposite finite differences, 12 hops' r²SCAN prefactors moved by 0.08 of a decade (root mean square; 20%), but the harmonic approximation itself wasn't tested. Converged again in cells eight times as large, in r²SCAN at the lower cutoff, 61 barriers moved by 0.10 eV (root mean square; 12% of their mean), and most where the defect rearranges the film widely. Nine more had saddles whose filled level lay over r²SCAN's conduction edge or within 0.3 eV of it, and at least four of those ionised. Even with their electrons kept at the defect, the nine fell by 25% on average (17% in HSE06 at those structures), and two by over 75%. At the same structures, 31 r²SCAN barriers differed in VASP by 0.05 eV (root mean square; 6%). Against the RPA at the same structures, 36 barriers of defects with H were on average 12% lower in r²SCAN, and 7 to 8% in HSE06 and DD-PBE0, while HISS's scattered by 12%. For 24 of bare vacancies, the root mean square difference was 5% in HSE06 and DD-PBE0, 10% in r²SCAN and 14% in HISS.", "lab_check": "We found no measured barrier or rate that is known to be this defect's, so these values are unchecked. Models of films' anneals and transistors' drift that were built on like calculations have missed their tests against measurements.", "cell": {"atoms": "In28 Ga14 Zn28 O91", "side_Å": 12.62, "film's_density_g/cm³": 6.03}, "site": "cell 3, site 156, an O that was chosen beside its cell's widest void", "charges": [{"charge": "0", "start": {"hydrogen_is": "one H on metal and a hydroxyl", "hydrogen": [{"nearest_O_Å": 1.023, "next_O_Å": 3.11, "between_those_O_Å": 3.6, "nearest_O's_metals": "Zn at 1.95 Å (4 O), Zn at 1.99 Å (4 O), Zn at 2.10 Å (4 O)", "other_H_Å": 1.264, "Bader_charge_e": 0.54}, {"nearest_O_Å": 2.284, "its_metals": "In at 1.90 Å (5 O)", "other_H_Å": 1.264, "Bader_charge_e": -0.48}]}, "search": "99 relaxations at neighbouring places, 63 NEBs and 64 saddles", "ionising": "It can give electrons to the conduction band, as it becomes two hydroxyls. In r²SCAN the lowest such way found has its top 1.44 eV over the start. That is only an upper bound, and has no rate, since the band lies well over its true edge at this k-point.", "hops": [{"hop": "from one H on metal and a hydroxyl to H₂", "saddles_on_the_way": 4, "at_the_highest": "a rearrangement on the way", "H_moves_Å": [1.22, 1.57], "film's_change": {"furthest_move": "Zn by 1.48 Å", "move_over_0.5_Å": "2 Zn, 2 O and 1 In", "bonds_broken": "1 In–O and 5 Zn–O", "bonds_made": "3 In–O and 3 Zn–O"}, "saddle": {"its_unstable_mode_moves_most": "Zn", "hydrogen": [{"nearest_O_Å": 2.101, "other_H_Å": 0.754, "Bader_charge_e": -0.06}, {"nearest_O_Å": 2.215, "other_H_Å": 0.754, "Bader_charge_e": 0.04}], "moving_O's_metals": "Zn at 1.90 Å (4 O), Zn at 1.95 Å (4 O), In at 2.18 Å (6 O)", "atoms_within_3.5_Å_of_the_moving_O_xyz": "O 0.00 0.00 0.00; Zn 1.76 -0.67 -0.25; Zn -0.20 1.93 0.16; In -2.01 -0.52 -0.67; O -2.40 -0.42 1.37; O -0.20 1.83 2.22; O 1.17 2.19 -1.52; In 0.28 -0.27 2.93; O -1.12 -0.35 -2.77; O -1.25 -2.55 -1.07; O 2.04 -1.45 -2.11; O 2.09 -2.51 0.43; In -0.08 1.59 -3.06; In 0.17 -2.26 -2.60; O 0.20 -2.43 2.45", "imaginary_wavenumber_cm⁻¹": 47}, "end": {"hydrogen_is": "H₂", "hydrogen": [{"nearest_O_Å": 2.104, "other_H_Å": 0.754, "Bader_charge_e": -0.09}, {"nearest_O_Å": 2.069, "other_H_Å": 0.754, "Bader_charge_e": 0.06}]}, "end_over_the_start_eV": {"r²SCAN": 0.22, "HSE06": 0.32, "DD-PBE0": 0.31, "HISS": 0.21, "HSE06, relaxed": 0.32}, "barrier_eV": {"r²SCAN": 0.39, "HSE06": 0.5, "DD-PBE0": 0.5, "HISS": 0.39, "HSE06, relaxed": 0.51}, "barrier's_range_across_methods": {"eV": 0.12, "percent_of_their_mean": 26}, "zero-point_change_eV": -0.03, "other_saddles_that_slow_it": [{"over_r²SCAN's_highest_eV": {"r²SCAN": -0.01, "HSE06": -0.02, "DD-PBE0": -0.02, "HISS": -0.04}, "imaginary_wavenumber_cm⁻¹": 50, "zero-point_change_eV": -0.04, "prefactor_THz": {"100 °C": 28.0, "250 °C": 30.0, "400 °C": 34.0}}], "rates": {"100 °C": {"prefactor_THz": 33.0, "log10_of_the_rate_per_second": {"r²SCAN": 8.0, "HSE06": 6.6, "DD-PBE0": 6.6, "HISS": 8.1, "HSE06, relaxed": 6.4}, "range_in_decades": 1.7, "H's_rate_over_D's": 1.1}, "250 °C": {"prefactor_THz": 35.0, "log10_of_the_rate_per_second": {"r²SCAN": 9.5, "HSE06": 8.5, "DD-PBE0": 8.5, "HISS": 9.6, "HSE06, relaxed": 8.4}, "range_in_decades": 1.2, "H's_rate_over_D's": 0.9}, "400 °C": {"prefactor_THz": 39.0, "log10_of_the_rate_per_second": {"r²SCAN": 10.4, "HSE06": 9.6, "DD-PBE0": 9.6, "HISS": 10.5, "HSE06, relaxed": 9.5}, "range_in_decades": 0.9, "H's_rate_over_D's": 0.9}}, "notes": ["Its rates, and H's over D's (in r²SCAN), count the other saddle given too, while the barrier and the prefactor beside them are those of r²SCAN's highest alone. A height over it is from single points at both saddles, as the search left them, with spin tested only at a narrow gap. Relaxed HSE06 takes HSE06's."]}, {"hop": "the proton moves to another O", "saddles_on_the_way": 2, "places_move,_whichever_atoms_take_them,_by_Å": {"the hydroxyl's O": 4.51, "the proton": 2.95, "the hydride": 0.2}, "film's_change": {"furthest_move": "O by 0.52 Å", "move_over_0.5_Å": "1 O", "bonds_broken": "1 In–O and 1 Zn–O", "bonds_made": "1 In–O"}, "saddle": {"its_unstable_mode_moves_most": "H", "hydrogen": [{"nearest_O_Å": 2.263, "its_metals": "In at 2.25 Å (5 O)", "other_H_Å": 1.04, "Bader_charge_e": -0.42}, {"nearest_O_Å": 1.231, "next_O_Å": 2.46, "between_those_O_Å": 2.85, "nearest_O's_metals": "Ga at 1.90 Å (4 O), In at 2.19 Å (6 O), In at 2.42 Å (6 O)", "other_H_Å": 1.04, "Bader_charge_e": 0.41}], "atoms_within_3.5_Å_of_the_moving_H_xyz": "H 0.00 0.00 0.00; H -0.36 0.56 0.80; O 0.36 -0.49 -1.07; Zn -2.28 0.62 -0.45; O -2.11 -1.26 0.12; In 0.70 1.46 -2.01; O -1.08 2.20 -0.92; Ga -0.81 -1.80 -1.79; O 1.56 -2.10 1.39; O 2.51 1.47 -0.69; In 1.92 -2.28 -0.65; In -1.10 2.66 1.12; Zn 1.76 -0.50 2.53; O 0.84 1.09 2.95; Ga -2.37 -1.58 1.88; O 0.03 -3.25 -1.06", "imaginary_wavenumber_cm⁻¹": 1162}, "end": {"hydrogen_is": "one H on metal and a hydroxyl", "hydrogen": [{"nearest_O_Å": 2.488, "its_metals": "In at 1.83 Å (5 O)", "other_H_Å": 2.33, "Bader_charge_e": -0.43}, {"nearest_O_Å": 0.976, "next_O_Å": 2.3, "between_those_O_Å": 2.8, "nearest_O's_metals": "Ga at 1.93 Å (4 O), In at 2.24 Å (6 O), In at 2.46 Å (6 O)", "other_H_Å": 2.33, "Bader_charge_e": 0.61}]}, "end_over_the_start_eV": {"r²SCAN": 0.32, "HSE06": 0.28, "DD-PBE0": 0.28, "HISS": 0.22, "HSE06, relaxed": 0.29}, "barrier_eV": {"r²SCAN": 0.75, "HSE06": 0.84, "DD-PBE0": 0.86, "HISS": 0.94, "HSE06, relaxed": 0.85}, "barrier's_range_across_methods": {"eV": 0.2, "percent_of_their_mean": 23}, "zero-point_change_eV": -0.12, "rates": {"100 °C": {"prefactor_THz": 1400.0, "log10_of_the_rate_per_second": {"r²SCAN": 5.1, "HSE06": 3.7, "DD-PBE0": 3.5, "HISS": 2.4, "HSE06, relaxed": 3.7}, "range_in_decades": 2.6, "H's_rate_over_D's": 5.4}, "250 °C": {"prefactor_THz": 330.0, "log10_of_the_rate_per_second": {"r²SCAN": 7.3, "HSE06": 6.4, "DD-PBE0": 6.2, "HISS": 5.5, "HSE06, relaxed": 6.4}, "range_in_decades": 1.9, "H's_rate_over_D's": 2.9}, "400 °C": {"prefactor_THz": 180.0, "log10_of_the_rate_per_second": {"r²SCAN": 8.7, "HSE06": 7.9, "DD-PBE0": 7.8, "HISS": 7.2, "HSE06, relaxed": 7.9}, "range_in_decades": 1.5, "H's_rate_over_D's": 2.2}}}, {"hop": "the proton moves to another O", "saddles_on_the_way": 2, "places_move,_whichever_atoms_take_them,_by_Å": {"the hydroxyl's O": 3.74, "the proton": 2.64, "the hydride": 0.69}, "film's_change": {"furthest_move": "O by 0.59 Å", "move_over_0.5_Å": "1 O, 1 Zn and 1 Ga", "bonds_broken": "1 In–O, 1 Ga–O and 2 Zn–O", "bonds_made": "1 In–O and 1 Zn–O"}, "saddle": {"its_unstable_mode_moves_most": "H", "hydrogen": [{"nearest_O_Å": 2.258, "its_metals": "In at 2.13 Å (5 O)", "other_H_Å": 0.979, "Bader_charge_e": -0.36}, {"nearest_O_Å": 1.286, "next_O_Å": 2.63, "between_those_O_Å": 2.85, "nearest_O's_metals": "Zn at 2.08 Å (4 O), In at 2.16 Å (6 O), In at 2.34 Å (6 O)", "other_H_Å": 0.979, "Bader_charge_e": 0.35}], "atoms_within_3.5_Å_of_the_moving_H_xyz": "H 0.00 0.00 0.00; H -0.85 -0.02 0.48; O 1.02 0.15 -0.76; In -0.64 0.12 -2.41; In 1.17 2.28 -0.46; O -0.77 -1.86 -1.68; O -0.28 -0.23 2.74; O -0.56 2.65 0.81; Zn 2.61 -1.11 -0.28; O -2.38 0.90 -1.31; In -2.36 1.48 0.70; Zn 0.56 -1.79 2.18; Zn 0.41 1.52 2.44; O 2.07 1.84 1.46; O -0.25 2.33 -2.26; O 2.56 -1.38 1.71", "imaginary_wavenumber_cm⁻¹": 1006}, "end": {"hydrogen_is": "one H on metal and a hydroxyl", "hydrogen": [{"nearest_O_Å": 2.393, "its_metals": "Ga at 1.88 Å (5 O), In at 1.96 Å (5 O)", "other_H_Å": 3.656, "Bader_charge_e": -0.46}, {"nearest_O_Å": 0.969, "next_O_Å": 2.65, "between_those_O_Å": 2.84, "nearest_O's_metals": "In at 2.17 Å (6 O), In at 2.38 Å (6 O)", "other_H_Å": 3.656, "Bader_charge_e": 0.56}]}, "end_over_the_start_eV": {"r²SCAN": 0.04, "HSE06": 0.06, "DD-PBE0": 0.07, "HISS": 0.12}, "barrier_eV": {"r²SCAN": 0.88, "HSE06": 0.95, "DD-PBE0": 0.96, "HISS": 0.98, "HSE06, relaxed": 0.96}, "barrier's_range_across_methods": {"eV": 0.1, "percent_of_their_mean": 11}, "zero-point_change_eV": -0.1, "rates": {"100 °C": {"prefactor_THz": 380.0, "log10_of_the_rate_per_second": {"r²SCAN": 2.7, "HSE06": 1.8, "DD-PBE0": 1.6, "HISS": 1.3, "HSE06, relaxed": 1.7}, "range_in_decades": 1.4, "H's_rate_over_D's": 4.1}, "250 °C": {"prefactor_THz": 130.0, "log10_of_the_rate_per_second": {"r²SCAN": 5.7, "HSE06": 5.0, "DD-PBE0": 4.9, "HISS": 4.7, "HSE06, relaxed": 4.9}, "range_in_decades": 1.0, "H's_rate_over_D's": 2.6}, "400 °C": {"prefactor_THz": 79.0, "log10_of_the_rate_per_second": {"r²SCAN": 7.3, "HSE06": 6.8, "DD-PBE0": 6.7, "HISS": 6.6, "HSE06, relaxed": 6.7}, "range_in_decades": 0.8, "H's_rate_over_D's": 2.1}}, "notes": ["At the end, relaxing in HSE06 led to another structure, with a move of 0.5 Å, so that has no value."]}], "notes": ["It also shifts to and from a neighbouring place, over less than 0.2 eV and with too low a barrier back to count as a hop."]}], "note_on_the_runs": "A run of rough relaxations has up to four, with the time of all and the steps of the longest.", "run_times": ["rough r²SCAN relaxations of a search, in our DFT code, 27 runs (163 atoms): 114 to 594 s each on 8 vCPUs (AMD EPYC).", "rough r²SCAN bands, with their saddles and descents, in our DFT code, 63 runs (163 atoms): 113 to 3,267 s each on 8 vCPUs (AMD EPYC).", "r²SCAN saddle search and single point, in our DFT code, 4 runs (163 atoms): 169 to 789 s each on 8 vCPUs (AMD EPYC).", "single points in HSE06, DD-PBE0, HISS, with the search for lower states, in our DFT code, 6 runs (163 atoms): 35 to 39 s each on one H200.", "HSE06 saddle search and single point, in our DFT code, 3 runs (163 atoms): 24 to 30 s each on one H200.", "r²SCAN relaxation and single point, in our DFT code, 3 runs (163 atoms): 204 to 260 s each on 8 vCPUs (AMD EPYC).", "HSE06 relaxation and single point, in our DFT code, 2 runs (163 atoms): 20 to 21 s each on one H200.", "the whole cell's rough r²SCAN force constants, by finite differences, in our DFT code, 4 runs (163 atoms): 156 to 168 s each on one H200.", "HSE06 relaxation and single point, in our DFT code (163 atoms): 24 s on one H100.", "the whole cell's rough r²SCAN force constants, by finite differences, in our DFT code, 2 runs (163 atoms): 173 to 218 s each on one H100.", "single points in r²SCAN, HSE06, DD-PBE0, HISS, with the search for lower states, in our DFT code, 3 runs (163 atoms): 39 to 62 s each on one H100."]}